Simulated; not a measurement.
{"formula": "LaSiF7", "space_group": "P2_1/m", "property": "lattice thermal conductivity", "of": {"temperature_K": 300}, "method": {"name": "harmonic phonons by finite displacements in r²SCAN", "program": "Our DFT code for the forces and phonopy 4.13 for the interpolation, with our own scripts for the force constants and sums", "known_error": "In our tests of r²SCAN, 11 of 136 crystals with a measured structure had an imaginary mode, and in 7 crystals whose lowest mode was at 20i to 73i cm⁻¹, VASP's lay within 9 cm⁻¹ of it."}, "notes": ["Wavevectors q are in the reciprocal axes of the conventional cell.", "The remaining notes are on the crystal's structure and ground state.", "The gap of a halide in r²SCAN is typically 25 to 35% too narrow, by our tests."], "caution": "Some of these results are doubtful; see the notes after them.", "structure": {"cell": {"a": 6.22, "b": 4.983, "c": 7.948, "beta": 101.75}, "sites": [["La", "2e", 0.1689, 0.25, 0.1838], ["Si", "2e", 0.3025, 0.25, 0.7155], ["F", "2e", 0.2628, 0.25, 0.4991], ["F", "2e", 0.343, 0.25, 0.9341], ["F", "2e", 0.8862, 0.25, 0.9368], ["F", "4f", 0.108, 0.0121, 0.7067], ["F", "4f", 0.498, 0.0136, 0.7255]], "relaxed_in": "r²SCAN", "starting_structure": "a guess, made by putting other elements into another crystal's structure, and relaxing or resizing it with learned potentials"}, "values": {"conductivity_W_per_m_K": null}, "ground_state": {"method": "r²SCAN", "program": "our DFT code", "energy_above_hull_meV_per_atom": 0, "magnetic_order": "none"}, "notes_on_the_results": {"notes": ["No conductivity was calculated, since the Boltzmann equation needs every phonon to be real.", "There are imaginary modes at 3 of the 8 wavevectors that were calculated. The lowest calculated mode is 47i cm⁻¹ at q = (1/2, 0, 0). It has 95% of its kinetic energy on F. F moves furthest. So the crystal would distort at 0 K, unless zero-point motion prevents it. Heat can make such a structure stable, which harmonic phonons can't show."]}, "run_times": {"this_property": ["Our DFT code, r²SCAN single point, 33 runs (18 atoms, 64 k-points): 18 to 27 s each on 4 vCPUs (AMD EPYC), summing to 13 min.", "Our DFT code, r²SCAN single point, 104 runs (36 atoms, 32 k-points): 9 to 23 s each on 16 vCPUs, summing to 25 min.", "Our DFT code, r²SCAN DFPT permittivity and Born charges with their ground state (18 atoms, 40 k-points, further k-points of its own for the field's response): 13 s on 16 vCPUs (AMD EPYC).", "phonopy, phonon spectrum and thermal properties from given force constants (18 atoms): 6 s on 4 vCPUs (AMD EPYC).", "phonopy, phonon density of states from given force constants (18 atoms): 4 s on 4 vCPUs (AMD EPYC).", "Together these used 7.7 vCPU-hours."]}}